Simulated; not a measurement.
{"property": "how strain changes a point defect's energies", "host": "germanium", "formula": "Ge", "defect": "As on a site of Ge paired with N on a site of Ge", "symbol": "As_Ge–N_Ge", "method": "Plane-wave PAW DFT, in a supercell of 256 sites with one k-point away from Γ, Gaussian smearing of 0.01 eV and no symmetry, at 0 K and without vibrations, dispersion or spin–orbit coupling. Each charge starts from its own lowest site, structure and spin, which a search of many sites, rebonded shapes and random moves had found in r²SCAN and HSE06, without strain and with an older build. HSE06 relaxed the atoms to 0.005 eV/Å without strain, and to 0.01 at each strain of the series. DD-r²SCAN and r²SCAN each moved the atoms again, without strain. Each method has its own lattice and elastic constants, and its cutoff's middle is 510 eV in HSE06, 570 eV in DD-r²SCAN and 570 eV in r²SCAN. DD-r²SCAN is a dielectric-dependent global hybrid on r²SCAN, whose 5.8% of exact exchange is the inverse of r²SCAN's optical permittivity. Each relaxed cell was searched for lower electronic states. A strained one starts from the unstrained structure and magnetic order, so another form may come lower under strain. Dipoles come from the stress less the perfect supercell's, averaged over the defect's own symmetry.", "known_error": "Against measurements, and as a share of their mean size, HSE06 missed the volumes of 12 dopants in Si, Ge, GaAs and diamond by 20% on average, the pressure shifts of 16 levels in Si, Ge, GaAs and InP by 19%, and the traceless dipoles of 6 defects in Si and diamond by 26%, with every clear sign right. Most of those levels' shifts are largely the band's own. No other host was checked, and so no oxide or nitride.", "definitions": "Strain and stress are positive in tension. The conventional cell's a lies along x and its b in the plane of x and y, and tensors are listed as xx, yy, zz, yz, xz and xy. The elastic dipole is minus the formation energy's slope in the strain, with the atoms' chemical potentials fixed. The relaxation volume is that energy's slope in the pressure, where 1 Å³ is 6.24 meV/GPa. It's the crystal's change of volume at a fixed number of sites. An atom's listed neighbours are only its nearest, and may leave out bonds that are over about a tenth longer. Germanium's gap and conduction edge are taken at L, as in the real crystal, though a method can put Γ lower. Under biaxial strain the crystal is a film on the named plane with a free face, and under uniaxial stress a bar along the named direction with free sides, both by linear elasticity. Slopes are for the printed orientation under each equivalent plane or direction. The series takes at each sign the one that lowers the energy most, as if the defect could turn.", "notes": ["In this host relaxation volumes, and the slopes that follow from them, depend on the supercell's size. In r²SCAN a larger supercell changed 9 of 13 tested states' relaxation volumes in this host by 12 to 36%."], "host_crystal": {"space_group": "Fd-3m", "a_b_c_Å": {"HSE06": [5.686, 5.686, 5.686], "DD-r²SCAN": [5.667, 5.667, 5.667], "r²SCAN": [5.676, 5.676, 5.676]}, "volume_per_atom_Å3": {"HSE06": 22.98, "DD-r²SCAN": 22.75, "r²SCAN": 22.86}, "bulk_modulus_GPa": {"HSE06": 72, "DD-r²SCAN": 74, "r²SCAN": 72}, "elastic_constants_in_HSE06_GPa": {"C11": 128, "C12": 44, "C44": 68}, "band_gap_eV": {"HSE06": 0.74, "DD-r²SCAN": 0.67, "r²SCAN": 0.43}, "gap_under_pressure_meV_per_GPa": {"HSE06": 51.2, "DD-r²SCAN": 48.4, "r²SCAN": 46.5}}, "states": [{"charge": 0, "net_spin_μB": 0, "structure_in_HSE06": {"point_group_within_0.04_Å": "3m", "in_words": "One As has 3 Ge at 2.46 Å, and lies on a site of Ge, which in the perfect crystal has 4 neighbours at a mean 2.46 Å. One N has 3 Ge at 1.93 Å, and lies 0.79 Å from a site of Ge, which in the perfect crystal has 4 neighbours at a mean 2.46 Å. The host's other largest moves are Ge by 0.40 Å, Ge by 0.40 Å and Ge by 0.40 Å.", "nearest_atoms_Å": ["As 0.92 0.92 0.92", "N -0.92 -0.92 -0.92", "Ge 0.59 -1.77 -1.77", "Ge -1.77 0.59 -1.77", "Ge -1.77 -1.77 0.59", "Ge 2.41 -0.35 2.41", "Ge -0.35 2.41 2.41", "Ge 2.41 2.41 -0.35"]}, "Bader_charges_and_volumes_in_HSE06": "As -0.39 e and 28.7 Å³; N -1.53 e and 15.8 Å³", "elastic_dipole_eV": {"HSE06": [-8.9, -8.9, -8.9, 7.2, 7.2, 7.2], "DD-r²SCAN": [-8.6, -8.6, -8.6, 7.1, 7.1, 7.1], "r²SCAN": [-8.2, -8.2, -8.2, 6.9, 6.9, 6.9]}, "relaxation_volume_Å3": {"HSE06": -19.8, "DD-r²SCAN": -18.6, "r²SCAN": -18.4}, "slopes_of_the_formation_energy": {"meV_per_%_of_biaxial_strain": {"(0 0 1), (0 1 0), (1 0 0)": {"HSE06": 117, "DD-r²SCAN": 111, "r²SCAN": 107}}, "meV_per_%_of_strain_under_uniaxial_stress": {"[1 1 0], [0 1 1], [1 0 1]": {"HSE06": -17, "DD-r²SCAN": -18, "r²SCAN": -17}, "[1 -1 0], [1 0 -1], [0 1 -1]": {"HSE06": 131, "DD-r²SCAN": 127, "r²SCAN": 123}}}}], "agreement_of_the_methods": "Each of the defect's volumes and slopes has 3 methods. Of the 4 that aren't close to zero, they agree on every sign, and their range is a median 7% of the largest size.", "series_in_HSE06": {"hydrostatic_pressure": {"volume_change_%": [-1.5, 0.0, 1.5], "pressure_GPa": [1.12, 0.0, -1.04], "band_gap_eV": [0.796, 0.74, 0.686], "charge_0": {"change_in_formation_energy_meV": [-139, 0, 129], "mean_distance_from_As_to_its_3_nearest_Ge_Å": [2.452, 2.462, 2.471], "mean_distance_from_N_to_its_3_nearest_Ge_Å": [1.927, 1.934, 1.94]}}, "biaxial_strain_on_(0 0 1)_unless_another_is_named": {"strain_%": [-2.0, -1.0, 0.0, 1.0, 2.0], "stress_GPa": [-3.05, -1.47, 0.0, 1.36, 2.62], "volume_change_per_unit_strain": 1.3, "band_gap_eV": [0.714, 0.735, 0.74, 0.598, 0.45], "charge_0": {"change_in_formation_energy_meV": [-273, -126, 0, 108, 198], "mean_distance_from_As_to_its_3_nearest_Ge_Å": [2.446, 2.454, 2.462, 2.47, 2.478], "mean_distance_from_N_to_its_3_nearest_Ge_Å": [1.922, 1.928, 1.934, 1.939, 1.945]}}, "uniaxial_stress_along_[1 1 0]_unless_another_is_named": {"strain_%": [-1.0, 0.0, 1.0], "stress_GPa": [-1.42, 0.0, 1.35], "volume_change_per_unit_strain": 0.64, "band_gap_eV": [0.639, 0.74, 0.615], "charge_0": {"direction": ["[1 -1 0]", null, "[1 1 0]"], "change_in_formation_energy_meV": [-134, 0, -22], "mean_distance_from_As_to_its_3_nearest_Ge_Å": [2.456, 2.462, 2.464], "mean_distance_from_N_to_its_3_nearest_Ge_Å": [1.929, 1.934, 1.935]}}}, "run_times": ["HSE06 relaxation and search for lower states of the perfect supercell, in the DFT code (256 atoms): 115 s on one H200.", "HSE06 relaxation and search for lower states, in the DFT code (256 atoms): 132 s on one H100.", "HSE06 relaxations and searches for lower states under strain of the perfect supercell, in the DFT code (256 atoms): 223 s on one H100.", "HSE06 relaxations and searches for lower states under strain of the perfect supercell, in the DFT code, 3 runs (256 atoms): 217 to 415 s each on one H200.", "HSE06 relaxations and searches for lower states under strain, in the DFT code (256 atoms): 1,060 s on one H100.", "DD-r²SCAN relaxation and search for lower states of the perfect supercell, in the DFT code (256 atoms): 132 s on one H200.", "DD-r²SCAN relaxation and search for lower states, in the DFT code (256 atoms): 154 s on one H100.", "r²SCAN relaxation and search for lower states of the perfect supercell, in the DFT code (256 atoms): 295 s on 32 vCPUs (AMD EPYC).", "r²SCAN relaxation and search for lower states, in the DFT code (256 atoms): 574 s on 32 vCPUs (Intel Xeon)."]}